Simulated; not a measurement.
{"property": "local vibrational modes of a defect", "host": "monoclinic ZrO₂", "formula": "ZrO2", "defect": "C on a site of O paired with an interstitial H", "symbol": "C_O–H_i", "charge": "-1", "space_group_of_the_host": "P2_1/c", "series": ["Local modes of an interstitial H paired with another defect, in monoclinic ZrO₂", "Local modes of C_O–H_i in monoclinic ZrO₂, by charge", "Local modes of C_O–H_i(-1) across hosts"], "method": "Every value is calculated by DFT, and not measured, in the plane-wave PAW program VASP 6.6.1, and is in the meta-GGA r²SCAN unless it's under another method's name. The cell has 72 sites, on the lattice of r²SCAN in our DFT code, with one mean-value k-point, a cutoff of 500 eV and the PAW files C_GW_new, H_GW, O_GW_new and Zr_sv_GW. Its charge has a uniform background, and its forces no correction for that. Each run began with a rough one in PBEsol, from neutral atoms, whose mismatch in charge can set off a BRMIX warning there. The form and spin that it starts from were the lowest at this charge in HSE06, in a search of many sites, shapes and spins in our DFT code, on an earlier build, in which this charge is stable for some Fermi levels. That leaves out states whose carrier spreads into the host's bands. Such a search misses a lower form in about 4% of cases. r²SCAN relaxed that start, and moved each light atom (H#2 and C#1) by ±0.02 Å along three axes. The other force constants began as the perfect supercell's in r²SCAN, with guessed springs for new bonds. Those that a local mode needs were then calculated, by further moves along it, until at least 95% of it lay along calculated moves. That analysis is by our own code. To compare methods, the screened hybrid HSE06 and the GGAs PBEsol and RPBE were each set to relax the defect in that cell, and to move it there along the highest of those modes, up to three (only the highest of a degenerate set), allowing for a small change in their shape. All keep that one lattice. Each method's own would change its values. A stretch's anharmonic levels solve Schrödinger's equation on r²SCAN's curve along that mode alone. That leaves out its coupling to bends, rotation and the neighbours' own motion, which matters most for H between two atoms or in a strong hydrogen bond. There is no dispersion term, spin–orbit coupling, temperature or zero-point expansion of the lattice.", "lab_check": "For modes of H, r²SCAN passed a check against 43 measured lines, mostly stretches, in Si, Ge, III–V and II–VI compounds and oxides. Taking the anharmonic fundamental where one is given, it was 3.3% off on average and 12% at worst, and its changes between defects in one host were 15% off, with the right sign in all 61 that were over 3%. Ten of those stretches have only a harmonic value, which was 5% too high on average. With the same anharmonic shifts, HSE06 was about 4% off (mostly too high), PBEsol 6% (mostly too low) and RPBE 3%. For modes of heavier atoms, r²SCAN passed a check against 45 measured lines in semiconductors, with none in an oxide. It found no mode for one. Its harmonic values of the rest were 2.0% off on average and 9% at worst, and its changes between defects in one host were 8% off, with the right sign in 269 of the 270 that were over 3%. HSE06 was about 2% off, and PBEsol and RPBE 3 to 4% too low. Over both H and heavier atoms, 45 isotope shifts were 4.6% off. Most of the measured lines were read in abstracts, reviews and tables, and no mode in a gap of the host's bands was among them.", "known_error": "In 95 defects in oxides, nitrides and other crystals with wide gaps, a cell of about twice this size changed local modes by 0.5% on average and 2.6% at most, but for one that relaxed otherwise. A 2×2×2 k-mesh changed those of about 120 defects by 0.2% on average and 3% at most. Harder PAW files at 950 eV changed 115 defects' modes by 0.5% on average and 7% at most. Moving every atom changed three defects' by at most 0.2%. A mode near a band's edge can count as local in one cell and not in another, and one can be missed if it's weakly localised, above all in a gap, or if it lies mostly on a displaced neighbour. Under 1,000 cm⁻¹ HSE06's values, which come from its forces, are now and then rough. ", "definitions": "A local mode here lies outside the perfect crystal's phonon bands (over 1% above their top, or in a gap and 2.5% clear of them), and has at least 30% of its kinetic energy on the light atoms and their neighbours. The defect's other atoms may have modes of their own, which are given apart, and only where they were calculated and lie over 2% above the bands. The point group is that of the atoms within about 3 Å of the defect, to 0.05 Å. Modes that it makes degenerate are given as one, at their mean, since the cell's shape and its k-points can split them, and can lower the point group too. Wavenumbers are harmonic unless they're called anharmonic, and are for each element's commonest isotope. Whether a mode shows in infrared absorption or Raman scattering isn't calculated. A light atom's force constants and own wavenumbers are with every other atom held, along its three principal axes, and aren't lines of a spectrum. Its quartiles are those of the wavenumbers among which its kinetic energy along that axis is shared once all atoms move. Inside the host's bands these are rough, since they rest mostly on the perfect crystal's force constants, and are no sharp lines. A small v is a vacancy.", "notes": ["In the search r²SCAN preferred a somewhat different structure, so in r²SCAN this one may be metastable."], "structure_in_r²SCAN": {"shape": "One C lies on a 4-fold site of O, with 1 H at 1.10 Å, 4 Zr at 2.18 to 2.26 Å and 5 O at 2.67 to 2.80 Å. One H lies between the sites, with 1 C at 1.10 Å, 3 O at 2.06 to 2.37 Å and 3 Zr at 2.22 to 2.41 Å. Those two atoms are 1.10 Å apart.", "point_group": "C1", "atoms_Å": {"C#1": "0.000 0.000 0.000", "H#2": "0.669 -0.531 0.693", "Zr#3": "0.556 1.566 1.411", "Zr#4": "-1.159 1.012 -1.598", "Zr#5": "-1.656 -1.106 0.982", "Zr#6": "1.004 -1.558 -1.290", "O#7": "-2.462 -0.442 -0.931", "O#8": "-0.587 2.617 -0.232"}, "largest_force_left_eV/Å": 0.005}, "electrons_in_r²SCAN": {"net_spin_μB": 0, "least_gap_within_one_spin_at_the_k_point_eV": 3.23, "energies_of_other_net_spins_above_it_unrelaxed_eV": {"2 μB": 3.22}}, "top_of_the_host's_phonon_bands_in_r²SCAN": "806 cm⁻¹, from the force constants of a perfect cell of 144 sites. Those lack the long-range field of the longest longitudinal optical waves, which may lie higher, or in a gap. Without that field a gap among the optical bands can also close, and a mode in it then isn't listed.", "local_modes": [{"r²SCAN_wavenumber_cm⁻¹": 2979, "degeneracy": 1, "lies": "269% above the host's phonon bands", "motion": "It mainly stretches C#1–H#2.", "shares_of_its_kinetic_energy": {"H#2": 0.93, "C#1": 0.07}, "moves_for_a_longest_of_1": {"C#1": "-0.05 0.04 -0.05", "H#2": "0.62 -0.47 0.63"}, "changes_of_bonds_with_those_moves": {"C#1–H#2": 1.08, "H#2–Zr#3": 0.27, "H#2–Zr#6": 0.25, "H#2–Zr#5": 0.41}, "isotopes_in_r²SCAN": [{"change": "D in place of H at H#2", "wavenumber_cm⁻¹": 2187, "shift_cm⁻¹": -791.3, "ratio_of_H's_to_D's": 1.362}, {"change": "¹³C in place of ¹²C at C#1", "wavenumber_cm⁻¹": 2970, "shift_cm⁻¹": -8.6}], "anharmonic_in_r²SCAN": {"fundamental_cm⁻¹": 2846, "change_from_the_harmonic_%": -4.5, "first_overtone_cm⁻¹": 5557, "fundamental_with_D_cm⁻¹": 2116, "ratio_of_H's_to_D's": 1.345, "change_in_C#1–H#2_in_Å_and_energy_in_eV": ["-0.281 2.188", "-0.140 0.398", "0.000 0.000", "0.140 0.229", "0.281 0.711", "0.421 1.258"]}, "by_method_cm⁻¹": {"r²SCAN": 2979, "HSE06": 2993, "PBEsol": 2831, "RPBE": 2910, "r²SCAN on a shifted 2×2×2 k-mesh": 2983}, "methods'_range_as_%_of_their_mean": 5.5}, {"r²SCAN_wavenumber_cm⁻¹": 1007, "degeneracy": 1, "lies": "25% above the host's phonon bands", "motion": "H#2 moves across its bond to C#1: a bend, or wag.", "shares_of_its_kinetic_energy": {"H#2": 0.97}, "moves_for_a_longest_of_1": {"H#2": "-0.20 0.69 0.69"}, "changes_of_bonds_with_those_moves": {"H#2–Zr#3": -0.89, "H#2–Zr#6": 0.96, "H#2–Zr#5": -0.12}, "isotopes_in_r²SCAN": [{"change": "D in place of H at H#2", "no_value": "It then mixes with other modes, or no longer counts as local."}], "by_method_cm⁻¹": {"r²SCAN": 1007, "HSE06": 1004, "PBEsol": 955, "RPBE": 980, "r²SCAN on a shifted 2×2×2 k-mesh": 1012}, "methods'_range_as_%_of_their_mean": 5.2}], "light_atoms_in_r²SCAN": [{"atom": "H#2", "neighbours_Å": {"C#1": 1.1, "Zr#3": 2.22, "Zr#6": 2.259, "Zr#5": 2.412}, "principal_axes": [{"axis": "-0.62 0.47 -0.63", "force_constant_eV/Å²": 30.5, "own_wavenumber_cm⁻¹": 2869, "quartiles_cm⁻¹": [2980, 2980, 2980]}, {"axis": "-0.19 0.69 0.70", "force_constant_eV/Å²": 3.69, "own_wavenumber_cm⁻¹": 998, "quartiles_cm⁻¹": [1010, 1010, 1010]}, {"axis": "0.76 0.55 -0.33", "force_constant_eV/Å²": 1.49, "own_wavenumber_cm⁻¹": 633, "quartiles_cm⁻¹": [640, 650, 660]}], "harmonic_zero_point_energy_saved_by_D_meV": 80}, {"atom": "C#1", "neighbours_Å": {"H#2": 1.1, "Zr#3": 2.18, "Zr#4": 2.218, "Zr#5": 2.22, "Zr#6": 2.258, "O#7": 2.669, "O#8": 2.692}, "principal_axes": [{"axis": "-0.58 0.45 -0.68", "force_constant_eV/Å²": 43.8, "own_wavenumber_cm⁻¹": 996, "quartiles_cm⁻¹": [510, 580, 720]}, {"axis": "-0.09 0.79 0.60", "force_constant_eV/Å²": 20.4, "own_wavenumber_cm⁻¹": 680, "quartiles_cm⁻¹": [590, 720, 780]}, {"axis": "0.81 0.41 -0.42", "force_constant_eV/Å²": 14.1, "own_wavenumber_cm⁻¹": 565, "quartiles_cm⁻¹": [480, 560, 640]}]}], "bonds_by_method_Å": {"C#1–H#2": {"r²SCAN": 1.1, "HSE06": 1.102, "PBEsol": 1.119, "RPBE": 1.108, "r²SCAN on a shifted 2×2×2 k-mesh": 1.1}}, "host_crystal": {"primitive_cell_Å": ["5.1534 0.0000 -0.0098", "0.0000 5.2249 0.0000", "-0.8617 0.0000 5.2606"], "supercell_matrices": {"72 sites": [[-1, 1, 1], [-1, -1, 1], [1, 0, 2]]}}, "run_times": ["r²SCAN relaxation, force constants and local modes, in VASP, in the small cell (73 atoms): 4,883 s on 16 vCPUs (Intel Xeon).", "HSE06 relaxation and displacements, in VASP, in the small cell (73 atoms): 1,900 s on 32 vCPUs (AMD EPYC).", "PBEsol relaxation and displacements, in VASP, in the small cell (73 atoms): 289 s on 16 vCPUs (Intel Xeon).", "RPBE relaxation and displacements, in VASP, in the small cell (73 atoms): 245 s on 16 vCPUs (Intel Xeon).", "r²SCAN relaxation and displacements, in VASP, in the small cell, on a 2×2×2 k-mesh (73 atoms): 1,954 s on 16 vCPUs (AMD EPYC).", "r²SCAN single point at another spin, in VASP, in the small cell (73 atoms): 236 s on 16 vCPUs (AMD EPYC)."]}